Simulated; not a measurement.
{"material": "Fm-3m YSe(100) on P4mm PbTiO₃(100)", "family": "metals on semiconductors and insulators", "design": {"substrate": "PbTiO3", "film": "YSe", "fit": 1}, "method": "One abrupt interface between two stoichiometric slabs in vacuum, at 0 K, with the film strained to the substrate. Indices are on the axes of each space group's standard setting. Each crystal was relaxed beforehand in r²SCAN+rVV10 in VASP. The learned potential PET-MAD ranked its faces and endings, and with D3 chose the arrangement, and but for magnetic metals and some other magnets set the film's thinning and inner displacements and each slab's far face, which DFT holds as they are. r²SCAN+rVV10 in our DFT code (PAW, 480 eV, dipole correction) relaxed up to 6 Å on each side of the interface, and the same atoms of each slab alone, for up to three pairs of endings. The values are those of the pair with the highest work of separation less the cost of its two cuts, which is the potential's less what the bare slabs gain in DFT. Band edges are those of the unstrained bulk crystals in HSE06, plus any spin–orbit shift from r²SCAN in VASP, lined up by the atoms' potentials in each slab's middle, and followed to the interface along any field there.", "check_against_measurements": {"summary": "The barriers were compared with published measurements on 249 pairs, whatever face was measured and with a pair's two barriers related by its measured gap, and were 0.45 eV off for electrons and 0.53 for holes (root mean square), with the largest misses on wide gaps. Their differences between two substrates under one metal beat predicting none, though for electrons only narrowly without the gaps of over 5 eV, but those between two metals on one substrate didn't: they were 0.44 eV off against 0.38, though 70% of those measured at 0.2 eV or more had the right sign. The works were compared with those of 62 pairs, mostly from liquid drops on ceramics or glass and then raised by 28% (the median by which the solid metals' calculated surface energies exceed their liquids' measured surface tensions), and were 0.76 J/m² too high on average, most of all on nitrides, SiC and diamond, and their differences were worse than predicting none (1.04 against 0.54 J/m²). The dipole is unchecked. Where two metals' barriers were calculated to differ by 0.65 eV or more, the measured difference was typically a third of that, so a ranking of metals is the calculation's, and may not hold in real contacts. The 25 electron barriers that were calculated at 0.6 eV or less, with 1.5 eV or more for holes, were 0.5 eV too low on average. About a fifth of the library was added after this comparison: most of its magnets, ordered alloys and semimetals, every crystal of over 24 atoms, and those with Pr, Nd or a noble gas. Eleven electron barriers with those metals, seven of them Cr's, were then 0.77 eV off, or 0.43 without Cr on BN, which was 2.2 eV too low. Three more were stopped unfinished.", "properties": {"electron barrier": {"bar": "missed, with an error in a change of substrate of 0.63 eV, against a bar of 0.40 and 1.31 for predicting no change", "least_change_taken_as_resolved": "0.65 eV"}, "hole barrier": {"bar": "missed, with an error in a change of substrate of 0.80 eV, against a bar of 0.40 and 1.71 for predicting no change", "least_change_taken_as_resolved": "0.8 eV"}}, "failed": {"a barrier's change between two metals on one substrate": "an error of 0.44 eV, against a bar of 0.40 and 0.38 for predicting no change", "work of separation": "an error in a change of 1.04 J/m², against a bar of 0.45 and 0.54 for predicting no change"}}, "known_limit": "Against measurements of liquid metals on crystals with a gap, this method's works of separation did worse than predicting no change. They are those of ideal, clean faces, and can be many times the measured ones, above all on diamond, SiC and nitrides.", "warnings": ["Nothing tests how far the two crystals would react in time, or whether this interface could be grown. Other faces, endings or oxygen contents can give very different values."], "caution": "Some of these results are doubtful; see the notes after them.", "substrate": {"formula": "PbTiO3", "space_group": "P4mm", "lattice_lengths_A": [3.895, 3.895, 4.133], "face": "(100)", "cells_in_the_ending": 1, "outer_planes_before_relaxing": "TiO₂, PbO at 1.9 Å", "on_the_relaxed_bare_face": "each element's outermost atom lies at a depth of 0.0 Å for O, 0.2 Å for Ti and 1.8 Å for Pb", "hse06_gap_eV": 2.86, "r2scan_rvv10_gap_without_spin_orbit_coupling_eV": 2.0, "spin_orbit_coupling_included": true, "bare_ionisation_energy_eV": 6.12, "bare_electron_affinity_eV": 3.27}, "film": {"formula": "YSe", "space_group": "Fm-3m", "lattice_lengths_A": [5.742, 5.742, 5.742], "face": "(100)", "cells_in_the_ending": 1, "outer_planes_before_relaxing": "YSe, YSe at 2.9 Å", "on_the_relaxed_bare_face": "each element's outermost atom lies at a depth of 0.0 Å for Se and 0.5 Å for Y", "note": "The lattice lengths are the unstrained crystal's, and the bare levels the strained film's.", "bare_work_function_eV": 2.73}, "fit": "1 cell of YSe(100) on 1 of PbTiO₃(100), with [01-1] along [010], in 16.1 Å² and 35 atoms; the film is strained by +1.8% and −4.0% in the plane and +0.5% along its normal", "values": {"electron_barrier_eV": 0.03, "hole_barrier_eV": 2.83, "work_of_separation_J_per_m2": 2.77, "shortest_distance_across_A": 2.33, "interface_dipole_eV": -0.56}, "standard_errors": {"electron_barrier_eV": 0.2, "hole_barrier_eV": 0.2, "interface_dipole_eV": 0.2}, "definitions": {"electron_barrier_eV": "The substrate's conduction edge less the Fermi level.", "hole_barrier_eV": "The Fermi level less the substrate's valence edge.", "work_of_separation_J_per_m2": "The energy to part the interface into two relaxed slabs, with the film still strained.", "shortest_distance_across_A": "The shortest distance between an atom of the substrate and one of the film.", "interface_dipole_eV": "How far joining raises the film's levels against the substrate's, from where a common vacuum level puts them.", "standard_errors": "Rough allowances for tied endings, a field in a slab, charge in r²SCAN's bands or a semimetal's gap on the k-mesh. They aren't statistical, and leave out the method's own error."}, "search": ["the learned potential PET-MAD, with D3's dispersion, relaxed 32 placings of 2 pairs of endings, and has a work of separation of 2.83 J/m² for this one", "PbTiO₃ ends, before relaxing and in one cell of its face, in TiO₂, PbO at 1.9 Å", "YSe ends, before relaxing and in one cell of its face, in YSe, YSe at 2.9 Å"], "other_endings": [], "bonding": "shortest distance across 2.33 Å (Y–O, the film's atom first); contacts within 1.17 times their covalent radii and 0.7 Å of both atoms' shortest: Y–O 24.8 per nm² at 2.33–2.40 Å, Se–Ti 6.2 per nm² at 2.86 Å", "structure": {"cell_A": [[3.895, 0.0, 0.0], [0.0, 4.133, 0.0], [0.0, 0.0, 46.08]], "symbols": "Pb O Ti O O Pb O Ti O O Pb O Ti O O Pb O Ti O O Pb O Ti O O Y Se Y Se Y Se Y Se Y Se", "substrate_atoms": 25, "positions_from_the_learned_potential_A": [[0.01, 3.96, 7.07], [1.95, 2.58, 7.06], [1.95, 2.21, 8.91], [1.94, 0.44, 8.92], [3.89, 2.58, 8.94], [0.01, 4.12, 10.94], [1.94, 2.56, 10.91], [1.95, 2.23, 12.85], [1.95, 0.44, 12.85], [0.0, 2.54, 12.85], [0.0, 0.02, 14.8], [1.95, 2.54, 14.8], [1.95, 2.23, 16.74], [1.95, 0.44, 16.74], [0.0, 2.54, 16.74], [0.0, 0.02, 18.69], [1.95, 2.54, 18.69], [1.94, 2.33, 20.64], [1.95, 0.39, 20.77], [0.0, 2.5, 20.73], [3.88, 0.22, 22.34], [1.96, 2.46, 22.67], [1.95, 2.42, 24.51], [1.95, 0.36, 24.82], [0.01, 2.43, 24.86], [0.01, 0.36, 38.6], [1.96, 2.43, 39.02], [1.96, 2.42, 36.03], [0.01, 0.36, 35.87], [0.01, 0.36, 33.08], [1.96, 2.43, 33.08], [1.96, 2.43, 30.26], [0.01, 0.36, 30.14], [0.01, 0.36, 26.13], [1.96, 2.42, 27.37]], "relaxed_positions_A": [[0.01, 3.96, 7.07], [1.95, 2.58, 7.06], [1.95, 2.21, 8.91], [1.94, 0.44, 8.92], [3.89, 2.58, 8.94], [0.01, 4.12, 10.94], [1.94, 2.56, 10.91], [1.95, 2.23, 12.85], [1.95, 0.44, 12.85], [0.0, 2.54, 12.85], [0.0, 0.02, 14.8], [1.95, 2.54, 14.8], [1.95, 2.23, 16.74], [1.95, 0.44, 16.74], [0.0, 2.54, 16.74], [0.0, 0.02, 18.69], [1.95, 2.54, 18.69], [1.95, 2.38, 20.64], [1.95, 0.37, 20.77], [0.0, 2.46, 20.78], [3.9, 0.33, 22.31], [1.95, 2.43, 22.73], [1.95, 2.42, 24.55], [1.95, 0.35, 24.87], [0.0, 2.42, 24.93], [0.0, 0.35, 38.61], [1.95, 2.42, 39.02], [1.95, 2.42, 36.03], [0.0, 0.35, 35.88], [0.01, 0.36, 33.09], [1.95, 2.42, 33.09], [1.95, 2.42, 30.27], [0.01, 0.36, 30.14], [0.0, 0.36, 26.16], [1.95, 2.42, 27.41]], "largest_force_eV_per_A": 0.016}, "notes_on_the_results": {"warnings": ["The Fermi level has reached r²SCAN's own conduction band, whose carriers hold it back, so the barriers are less sure. The edges are read just behind the relaxed atoms."]}, "run_times": ["structure search with the learned potential PET-MAD and D3 (35 atoms): 126 s on 16 vCPUs (AMD EPYC).", "r²SCAN+rVV10 potentials and edges of a bulk crystal in our DFT code (5 atoms): 4 s on 16 vCPUs (AMD EPYC).", "HSE06 band edges of a bulk crystal in our DFT code (5 atoms): 10 s on 16 vCPUs (AMD EPYC).", "r²SCAN+rVV10 relaxation of a slab in our DFT code, 3 runs (10 to 35 atoms): 17 to 79 s each on 16 vCPUs (AMD EPYC, Intel Xeon).", "r²SCAN+rVV10 single point of a slab in our DFT code, 3 runs (10 to 35 atoms): 9 to 45 s each on 16 vCPUs (AMD EPYC, Intel Xeon)."]}